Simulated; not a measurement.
{"material": "I-42m Cu₂CdGeSe₄(103) on Cm AlGa₃N₄(010) [wurtzite (11-20)]", "family": "junctions of semiconductors and insulators", "design": {"substrate": "AlGa3N4", "film": "Cu2CdGeSe4", "fit": 1}, "method": "One abrupt interface between two stoichiometric slabs in vacuum, at 0 K, with the film strained to the substrate. Indices are on the axes of each space group's standard setting. Each crystal was relaxed beforehand in r²SCAN+rVV10 in VASP. The learned potential PET-MAD ranked its faces and endings, and with D3 chose the arrangement, and but for magnetic metals and some other magnets set the film's thinning and inner displacements and each slab's far face, which DFT holds as they are. r²SCAN+rVV10 in our DFT code (PAW, 480 eV, dipole correction) relaxed up to 6 Å on each side of the interface, and the same atoms of each slab alone, for up to three pairs of endings. The values are those of the pair with the highest work of separation less the cost of its two cuts, which is the potential's less what the bare slabs gain in DFT. Band edges are those of the unstrained bulk crystals in HSE06, plus any spin–orbit shift from r²SCAN in VASP, lined up by the atoms' potentials in each slab's middle, and followed to the interface along any field there.", "check_against_measurements": {"summary": "The valence offsets were compared with published measurements on 103 pairs, whatever face was measured, and the conduction offsets on 40, many of them derived from measured gaps. They were 0.91 and 0.93 eV off (root mean square). Half of the valence offsets were within 0.38 eV, but 19 missed by over 1 eV, and the worst by 3.9 eV. Sorted afterwards, those with a face that is said to be made neutral by a partly filled plane, or with a warning of a field, did no better than predicting no change, and those with a gap of over 6 eV were about 1.2 eV off. The work and the dipole are unchecked. About a fifth of the library was added after this comparison: most of its magnets, ordered alloys and semimetals, every crystal of over 24 atoms, and those with Pr, Nd or a noble gas.", "properties": {"valence offset": {"bar": "missed, with a mean error in a change of 0.92 eV, against a bar of 0.35 and 1.76 for predicting no change", "least_change_taken_as_resolved": "0.95 eV"}, "conduction offset": {"bar": "missed, with a mean error in a change of 0.70 eV, against a bar of 0.35 and 1.42 for predicting no change", "least_change_taken_as_resolved": "0.95 eV"}}}, "known_limit": "Our DFT code often warns that a k-mesh, which is shifted off Γ, lacks the crystal's symmetry. For 107 bulk crystals with that warning, the HSE06 gaps were within 0.1 eV of VASP's. Its effect on the slabs is untested.", "warnings": ["AlGa₃N₄ is a small ordered cell, which stands for a crystal whose mixed atoms are usually disordered. Its gap and band edges may differ from a random one's by a few tenths of an eV.", "Nothing tests how far the two crystals would react in time, or whether this interface could be grown. Other faces, endings or oxygen contents can give very different values."], "caution": "Some of these results are doubtful; see the notes after them.", "substrate": {"formula": "AlGa3N4", "space_group": "Cm", "lattice_lengths_A": [11.642, 3.161, 5.475], "face": "(010)", "cells_in_the_ending": 1, "outer_planes_before_relaxing": "AlGa₃N₄, AlGa₃N₄ at 1.6 Å", "on_the_relaxed_bare_face": "each element's outermost atom lies at a depth of 0.0 Å for N, 0.2 Å for Ga and 0.3 Å for Al", "hse06_gap_eV": 3.73, "r2scan_rvv10_gap_without_spin_orbit_coupling_eV": 2.87, "spin_orbit_coupling_included": true, "bare_ionisation_energy_eV": 6.68, "bare_electron_affinity_eV": 2.95}, "film": {"formula": "Cu2CdGeSe4", "space_group": "I-42m", "lattice_lengths_A": [5.754, 5.754, 11.037], "face": "(103)", "cells_in_the_ending": 1, "outer_planes_before_relaxing": "Se, Ge at 0.5 Å, CuSe at 1.2 Å, Se at 1.7 Å", "on_the_relaxed_bare_face": "each element's outermost atom lies at a depth of 0.0 Å for Se, 1.1 Å for Ge, 1.9 Å for Cu and 2.0 Å for Cd", "note": "The lattice lengths are the unstrained crystal's, and the bare levels the strained film's.", "hse06_gap_eV": 0.83, "r2scan_rvv10_gap_without_spin_orbit_coupling_eV": 0.17, "spin_orbit_coupling_included": true, "bare_ionisation_energy_eV": 5.54, "bare_electron_affinity_eV": 4.72}, "fit": "2 cells of Cu₂CdGeSe₄(103) on 2 of AlGa₃N₄(010), with [010] along [001], in 112.5 Å² and 320 atoms; the film is strained by +0.3% and −4.8% in the plane and +2.8% along its normal", "values": {"valence_offset_eV": 1.57, "conduction_offset_eV": -1.34, "work_of_separation_J_per_m2": 0.68, "shortest_distance_across_A": 1.9, "interface_dipole_eV": 0.43, "alignment": "straddling (type I), with the lower conduction edge in Cu₂CdGeSe₄ and the higher valence edge in Cu₂CdGeSe₄"}, "standard_errors": {"valence_offset_eV": 0.01, "conduction_offset_eV": 0.01, "interface_dipole_eV": 0.08, "shortest_distance_across_A": 0.01}, "definitions": {"valence_offset_eV": "The film's valence edge less the substrate's.", "conduction_offset_eV": "The film's conduction edge less the substrate's.", "work_of_separation_J_per_m2": "The energy to part the interface into two relaxed slabs, with the film still strained.", "shortest_distance_across_A": "The shortest distance between an atom of the substrate and one of the film.", "interface_dipole_eV": "How far joining raises the film's levels against the substrate's, from where a common vacuum level puts them.", "standard_errors": "Rough allowances for tied endings, a field in a slab, charge in r²SCAN's bands or a semimetal's gap on the k-mesh. They aren't statistical, and leave out the method's own error."}, "search": ["the learned potential PET-MAD, with D3's dispersion, relaxed 64 placings of 2 pairs of endings, and has a work of separation of 0.67 J/m² for this one", "AlGa₃N₄ ends, before relaxing and in one cell of its face, in AlGa₃N₄, AlGa₃N₄ at 1.6 Å", "Cu₂CdGeSe₄ ends, before relaxing and in one cell of its face, in Se, Ge at 0.5 Å, CuSe at 1.2 Å, Se at 1.7 Å", "AlGa₃N₄'s indices are on its ordered cell's axes, and its (010) is the (11-20) face of its parent wurtzite"], "other_endings": ["in the same DFT with Cu₂CdGeSe₄ ending in Cu, Se at 0.3 Å, Cd at 0.8 Å, Se at 1.2 Å, which ranks 0.00 J/m² behind: valence offset +1.54 eV, conduction offset −1.37 eV, dipole +0.28 eV and work of separation 0.67 J/m², with a bare ionisation energy of 5.42 eV for Cu₂CdGeSe₄ and Cu–N nearest across (its joined cell's furthest atom, of Cd, moved 2.55 Å; less sure, for a rearranged joined cell)", "another pair of endings ties with the first, in this ranking or in the potential's alone, so its values could have come first"], "bonding": "shortest distance across 1.90 Å (Ge–N, the film's atom first); contacts within 1.17 times their covalent radii and 0.7 Å of both atoms' shortest: Ge–N 1.8 per nm² at 1.90–2.02 Å, Se–N 0.9 per nm² at 2.01 Å, Se–Al 0.9 per nm² at 2.50 Å, Se–Ga 1.8 per nm² at 2.56–2.71 Å, Ge–Ga 0.9 per nm² at 2.59 Å", "structure": {"cell_A": [[5.475, 0.0, 0.0], [0.002, 20.548, 0.0], [0.0, 0.0, 57.6]], "symbols": "Ga Ga Ga Al N N N N Ga Ga Ga Al N N N N Ga Ga Ga Al N N N N Ga Ga Ga Al N N N N Ga Ga Ga Al N N N N Ga Ga Ga Al N N N N Ga Ga Ga Al N N N N Ga Ga Ga Al N N N N Ga Ga Ga Al N N N N Ga Ga Ga Al N N N N Ga Ga Ga Al N N N N Ga Ga Ga Al N N N N Ga Ga Ga Al N N N N Ga Ga Ga Al N N N N Ga Ga Ga Al N N N N Ga Ga Ga Al N N N N Ga Ga Ga Al N N N N Ga Ga Ga Al N N N N Ga Ga Ga Al N N N N Ga Ga Ga Al N N N N Ga Ga Ga Al N N N N Ga Ga Ga Al N N N N Ga Ga Ga Al N N N N Ga Ga Ga Al N N N N Cu Se Cd Se Cu Se Ge Se Cu Se Cd Se Cu Se Ge Se Cu Se Cd Se Cu Se Ge Se Cu Se Cd Se Cu Se Ge Se Cu Se Cd Se Cu Se Ge Se Cu Se Cd Se Cu Se Ge Se Cu Se Cd Se Cu Se Ge Se Cu Se Cd Se Cu Se Ge Se Cu Se Cd Se Cu Se Ge Se Cu Se Cd Se Cu Se Ge Se Cu Se Cd Se Cu Se Ge Se Cu Se Cd Se Cu Se Ge Se Cu Se Cd Se Cu Se Ge Se Cu Se Cd Se Cu Se Ge Se Cu Se Cd Se Cu Se Ge Se Cu Se Cd Se Cu Se Ge Se", "substrate_atoms": 192, "positions_from_the_learned_potential_A": [[2.54, 5.03, 7.28], [1.08, 2.45, 7.29], [2.56, 20.45, 7.28], [1.09, 7.61, 7.31], [2.76, 3.22, 7.14], [0.88, 0.65, 7.03], [2.71, 8.36, 7.08], [0.9, 5.85, 7.07], [5.45, 10.28, 8.6], [3.67, 7.72, 8.61], [5.46, 5.15, 8.6], [3.66, 2.59, 8.63], [0.04, 8.32, 8.66], [3.65, 5.78, 8.64], [5.44, 3.2, 8.65], [3.65, 0.69, 8.64], [2.73, 5.14, 10.25], [0.92, 2.58, 10.25], [2.74, 0.01, 10.25], [0.92, 7.72, 10.25], [2.78, 3.17, 10.24], [0.9, 0.63, 10.22], [2.71, 8.34, 10.23], [0.91, 5.81, 10.22], [5.48, 10.27, 11.81], [3.65, 7.72, 11.81], [0.01, 5.16, 11.81], [3.65, 2.59, 11.81], [0.04, 8.31, 11.81], [3.65, 5.77, 11.81], [5.44, 3.21, 11.81], [3.66, 0.69, 11.81], [2.74, 5.14, 13.39], [0.91, 2.58, 13.39], [2.75, 0.02, 13.39], [0.92, 7.72, 13.39], [2.78, 3.17, 13.39], [0.91, 0.64, 13.39], [2.7, 8.34, 13.39], [0.92, 5.83, 13.39], [5.48, 10.27, 14.97], [3.65, 7.72, 14.97], [0.01, 5.16, 14.97], [3.65, 2.59, 14.97], [0.04, 8.31, 14.97], [3.65, 5.77, 14.97], [5.44, 3.21, 14.97], [3.66, 0.69, 14.97], [2.74, 5.14, 16.55], [0.91, 2.58, 16.55], [2.75, 0.02, 16.55], [0.92, 7.72, 16.55], [2.78, 3.17, 16.55], [0.91, 0.64, 16.55], [2.7, 8.34, 16.55], [0.92, 5.83, 16.55], [5.48, 10.27, 18.13], [3.65, 7.72, 18.13], [0.01, 5.16, 18.13], [3.65, 2.59, 18.13], [0.04, 8.31, 18.13], [3.65, 5.77, 18.13], [5.44, 3.21, 18.13], [3.66, 0.69, 18.13], [2.72, 5.14, 19.71], [0.9, 2.58, 19.7], [2.75, 0.02, 19.71], [0.9, 7.72, 19.69], [2.76, 3.19, 19.71], [0.92, 0.64, 19.71], [2.68, 8.34, 19.7], [0.9, 5.82, 19.74], [5.45, 10.27, 21.25], [3.62, 7.74, 21.26], [5.44, 5.17, 21.3], [3.62, 2.58, 21.26], [0.01, 8.3, 21.24], [3.6, 5.79, 21.35], [5.4, 3.23, 21.27], [3.66, 0.69, 21.29], [2.66, 5.16, 22.91], [0.87, 2.58, 22.8], [2.76, 0.0, 22.89], [0.85, 7.74, 22.85], [2.71, 3.23, 22.86], [0.94, 0.67, 22.83], [2.62, 8.32, 22.86], [0.83, 5.83, 22.95], [5.22, 10.26, 24.23], [3.74, 7.66, 24.23], [5.45, 5.13, 24.57], [3.59, 2.42, 24.26], [5.37, 8.43, 24.25], [3.55, 5.8, 24.63], [5.29, 3.18, 24.43], [3.67, 0.67, 24.41], [2.54, 15.3, 7.28], [1.08, 12.72, 7.29], [2.56, 10.17, 7.28], [1.09, 17.89, 7.31], [2.76, 13.49, 7.14], [0.88, 10.92, 7.03], [2.71, 18.64, 7.08], [0.9, 16.13, 7.07], [5.45, 0.0, 8.6], [3.67, 17.99, 8.61], [5.46, 15.43, 8.6], [3.67, 12.86, 8.63], [0.04, 18.6, 8.66], [3.65, 16.06, 8.64], [5.44, 13.48, 8.65], [3.65, 10.96, 8.64], [2.73, 15.41, 10.25], [0.92, 12.86, 10.25], [2.74, 10.29, 10.25], [0.92, 17.99, 10.25], [2.78, 13.45, 10.24], [0.9, 10.91, 10.22], [2.71, 18.61, 10.23], [0.91, 16.09, 10.22], [5.48, 20.55, 11.81], [3.65, 17.99, 11.81], [0.01, 15.43, 11.81], [3.65, 12.86, 11.81], [0.04, 18.59, 11.81], [3.65, 16.05, 11.81], [5.44, 13.48, 11.81], [3.66, 10.96, 11.81], [2.74, 15.41, 13.39], [0.92, 12.86, 13.39], [2.75, 10.29, 13.39], [0.92, 18.0, 13.39], [2.78, 13.45, 13.39], [0.91, 10.91, 13.39], [2.7, 18.62, 13.39], [0.92, 16.1, 13.39], [5.48, 20.55, 14.97], [3.65, 17.99, 14.97], [0.01, 15.43, 14.97], [3.65, 12.86, 14.97], [0.04, 18.59, 14.97], [3.65, 16.05, 14.97], [5.44, 13.48, 14.97], [3.66, 10.96, 14.97], [2.74, 15.41, 16.55], [0.92, 12.86, 16.55], [2.75, 10.29, 16.55], [0.92, 18.0, 16.55], [2.78, 13.45, 16.55], [0.91, 10.91, 16.55], [2.7, 18.62, 16.55], [0.92, 16.1, 16.55], [5.48, 20.55, 18.13], [3.65, 17.99, 18.13], [0.01, 15.43, 18.13], [3.65, 12.86, 18.13], [0.04, 18.59, 18.13], [3.65, 16.05, 18.13], [5.44, 13.48, 18.13], [3.66, 10.96, 18.13], [2.77, 15.41, 19.73], [0.93, 12.86, 19.7], [2.74, 10.3, 19.7], [0.94, 18.0, 19.71], [2.79, 13.45, 19.71], [0.91, 10.92, 19.7], [2.73, 18.62, 19.72], [0.96, 16.1, 19.71], [0.0, 20.54, 21.28], [3.7, 18.0, 21.29], [0.07, 15.43, 21.27], [3.66, 12.85, 21.27], [0.09, 18.58, 21.3], [3.72, 16.05, 21.32], [5.45, 13.48, 21.26], [3.63, 10.94, 21.29], [2.84, 15.39, 22.91], [0.92, 12.83, 22.85], [2.7, 10.3, 22.91], [0.97, 18.04, 22.93], [2.76, 13.46, 22.83], [0.89, 10.9, 22.85], [2.76, 18.61, 22.89], [1.06, 16.12, 22.89], [5.44, 0.04, 24.39], [3.86, 18.08, 24.38], [0.11, 15.2, 24.22], [3.68, 12.79, 24.34], [0.11, 18.74, 24.41], [3.95, 16.12, 24.48], [5.39, 13.4, 24.35], [3.55, 10.98, 24.46], [4.4, 13.47, 49.9], [2.8, 12.06, 50.57], [3.99, 9.87, 49.59], [2.58, 7.83, 50.18], [1.27, 17.07, 48.77], [0.64, 14.62, 49.03], [1.67, 12.49, 48.52], [0.49, 10.47, 47.96], [2.0, 8.48, 47.96], [3.05, 17.06, 47.3], [4.46, 14.85, 46.95], [2.98, 12.74, 46.5], [4.48, 10.91, 46.15], [3.15, 8.94, 45.89], [1.72, 17.3, 45.34], [0.42, 15.38, 44.78], [1.7, 13.38, 44.57], [0.22, 11.56, 44.18], [1.73, 9.46, 43.75], [2.96, 17.63, 43.32], [4.44, 15.8, 42.94], [3.15, 13.81, 42.72], [4.45, 11.89, 42.15], [3.16, 9.97, 41.59], [4.44, 7.97, 41.38], [0.22, 16.42, 40.99], [1.74, 14.32, 40.56], [0.22, 12.21, 40.14], [1.7, 10.39, 39.75], [0.42, 8.39, 39.54], [4.45, 16.75, 38.97], [3.16, 14.83, 38.41], [4.44, 12.83, 38.2], [2.96, 11.01, 37.81], [4.47, 8.91, 37.38], [0.22, 17.08, 36.95], [1.7, 15.25, 36.56], [0.42, 13.26, 36.35], [1.71, 11.34, 35.78], [0.42, 9.42, 35.22], [4.44, 17.69, 35.01], [2.96, 15.87, 34.62], [4.47, 13.77, 34.19], [2.96, 11.66, 33.76], [4.44, 9.84, 33.38], [3.15, 7.84, 33.17], [1.72, 16.2, 32.6], [0.42, 14.28, 32.04], [1.7, 12.28, 31.83], [0.25, 10.44, 31.44], [1.75, 8.33, 30.99], [2.95, 16.41, 30.55], [4.57, 14.6, 30.05], [3.17, 12.66, 30.01], [4.43, 10.68, 29.43], [3.32, 8.65, 28.91], [1.58, 17.22, 28.8], [5.36, 15.65, 28.07], [1.18, 13.29, 28.37], [0.08, 11.12, 27.4], [1.55, 9.37, 27.59], [2.56, 17.91, 26.59], [3.61, 15.83, 26.32], [2.31, 13.95, 26.07], [1.66, 3.2, 49.9], [0.07, 1.78, 50.57], [1.26, 20.14, 49.59], [5.31, 18.11, 50.18], [4.0, 6.8, 48.77], [3.38, 4.34, 49.03], [4.41, 2.21, 48.52], [3.23, 0.19, 47.96], [4.74, 18.75, 47.96], [0.31, 6.78, 47.3], [1.72, 4.58, 46.95], [0.24, 2.46, 46.5], [1.74, 0.63, 46.15], [0.41, 19.22, 45.89], [4.45, 7.03, 45.34], [3.16, 5.11, 44.78], [4.44, 3.11, 44.57], [2.96, 1.28, 44.18], [4.47, 19.73, 43.75], [0.22, 7.35, 43.32], [1.7, 5.53, 42.94], [0.41, 3.53, 42.72], [1.71, 1.62, 42.15], [0.42, 20.24, 41.59], [1.7, 18.24, 41.38], [2.96, 6.14, 40.99], [4.47, 4.04, 40.56], [2.96, 1.94, 40.14], [4.44, 0.12, 39.75], [3.15, 18.67, 39.54], [1.71, 6.48, 38.97], [0.42, 4.56, 38.41], [1.7, 2.55, 38.2], [0.22, 0.73, 37.81], [1.74, 19.18, 37.38], [2.96, 6.8, 36.95], [4.44, 4.98, 36.56], [3.15, 2.98, 36.35], [4.45, 1.07, 35.78], [3.16, 19.69, 35.22], [1.7, 7.42, 35.01], [0.22, 5.59, 34.62], [1.73, 3.49, 34.19], [0.22, 1.39, 33.76], [1.7, 20.11, 33.38], [0.42, 18.12, 33.17], [4.45, 5.93, 32.6], [3.16, 4.01, 32.04], [4.44, 2.0, 31.83], [2.98, 0.18, 31.49], [4.37, 18.55, 31.09], [0.31, 6.19, 30.59], [1.91, 4.47, 30.01], [0.49, 2.52, 30.07], [1.7, 0.57, 29.53], [0.33, 19.21, 29.03], [4.81, 6.69, 28.46], [3.29, 4.88, 28.09], [4.7, 2.68, 27.8], [2.83, 0.84, 27.48], [4.02, 19.38, 27.61], [0.86, 7.27, 26.79], [2.13, 5.37, 26.01], [0.91, 2.17, 25.76]], "relaxed_positions_A": [[2.54, 5.03, 7.28], [1.08, 2.45, 7.29], [2.56, 20.45, 7.28], [1.09, 7.61, 7.31], [2.76, 3.22, 7.14], [0.88, 0.65, 7.03], [2.71, 8.36, 7.08], [0.9, 5.85, 7.07], [5.45, 10.28, 8.6], [3.67, 7.72, 8.61], [5.46, 5.15, 8.6], [3.66, 2.59, 8.63], [0.04, 8.32, 8.66], [3.65, 5.78, 8.64], [5.44, 3.2, 8.65], [3.65, 0.69, 8.64], [2.73, 5.14, 10.25], [0.92, 2.58, 10.25], [2.74, 0.01, 10.25], [0.92, 7.72, 10.25], [2.78, 3.17, 10.24], [0.9, 0.63, 10.22], [2.71, 8.34, 10.23], [0.91, 5.81, 10.22], [5.48, 10.27, 11.81], [3.65, 7.72, 11.81], [0.01, 5.16, 11.81], [3.65, 2.59, 11.81], [0.04, 8.31, 11.81], [3.65, 5.77, 11.81], [5.44, 3.21, 11.81], [3.66, 0.69, 11.81], [2.74, 5.14, 13.39], [0.91, 2.58, 13.39], [2.75, 0.02, 13.39], [0.92, 7.72, 13.39], [2.78, 3.17, 13.39], [0.91, 0.64, 13.39], [2.7, 8.34, 13.39], [0.92, 5.83, 13.39], [5.48, 10.27, 14.97], [3.65, 7.72, 14.97], [0.01, 5.16, 14.97], [3.65, 2.59, 14.97], [0.04, 8.31, 14.97], [3.65, 5.77, 14.97], [5.44, 3.21, 14.97], [3.66, 0.69, 14.97], [2.74, 5.14, 16.55], [0.91, 2.58, 16.55], [2.75, 0.02, 16.55], [0.92, 7.72, 16.55], [2.78, 3.17, 16.55], [0.91, 0.64, 16.55], [2.7, 8.34, 16.55], [0.92, 5.83, 16.55], [5.48, 10.27, 18.13], [3.65, 7.72, 18.13], [0.01, 5.16, 18.13], [3.65, 2.59, 18.13], [0.04, 8.31, 18.13], [3.65, 5.77, 18.13], [5.44, 3.21, 18.13], [3.66, 0.69, 18.13], [2.72, 5.14, 19.72], [0.9, 2.58, 19.7], [2.75, 0.02, 19.71], [0.9, 7.72, 19.7], [2.75, 3.19, 19.71], [0.91, 0.64, 19.71], [2.68, 8.34, 19.7], [0.9, 5.82, 19.74], [5.45, 10.26, 21.27], [3.62, 7.74, 21.28], [5.44, 5.18, 21.31], [3.62, 2.58, 21.26], [0.0, 8.3, 21.24], [3.6, 5.79, 21.35], [5.39, 3.23, 21.27], [3.66, 0.69, 21.28], [2.66, 5.17, 22.92], [0.85, 2.59, 22.81], [2.75, 0.01, 22.9], [0.83, 7.74, 22.86], [2.7, 3.22, 22.86], [0.94, 0.68, 22.83], [2.61, 8.32, 22.87], [0.83, 5.82, 22.95], [5.22, 10.26, 24.26], [3.69, 7.68, 24.29], [5.46, 5.14, 24.6], [3.58, 2.43, 24.28], [5.33, 8.44, 24.23], [3.55, 5.79, 24.63], [5.29, 3.18, 24.43], [3.66, 0.67, 24.42], [2.54, 15.3, 7.28], [1.08, 12.72, 7.29], [2.56, 10.17, 7.28], [1.09, 17.89, 7.31], [2.76, 13.49, 7.14], [0.88, 10.92, 7.03], [2.71, 18.64, 7.08], [0.9, 16.13, 7.07], [5.45, 0.0, 8.6], [3.67, 17.99, 8.61], [5.46, 15.43, 8.6], [3.67, 12.86, 8.63], [0.04, 18.6, 8.66], [3.65, 16.06, 8.64], [5.44, 13.48, 8.65], [3.65, 10.96, 8.64], [2.73, 15.41, 10.25], [0.92, 12.86, 10.25], [2.74, 10.29, 10.25], [0.92, 17.99, 10.25], [2.78, 13.45, 10.24], [0.9, 10.91, 10.22], [2.71, 18.61, 10.23], [0.91, 16.09, 10.22], [5.48, 20.55, 11.81], [3.65, 17.99, 11.81], [0.01, 15.43, 11.81], [3.65, 12.86, 11.81], [0.04, 18.59, 11.81], [3.65, 16.05, 11.81], [5.44, 13.48, 11.81], [3.66, 10.96, 11.81], [2.74, 15.41, 13.39], [0.92, 12.86, 13.39], [2.75, 10.29, 13.39], [0.92, 18.0, 13.39], [2.78, 13.45, 13.39], [0.91, 10.91, 13.39], [2.7, 18.62, 13.39], [0.92, 16.1, 13.39], [5.48, 20.55, 14.97], [3.65, 17.99, 14.97], [0.01, 15.43, 14.97], [3.65, 12.86, 14.97], [0.04, 18.59, 14.97], [3.65, 16.05, 14.97], [5.44, 13.48, 14.97], [3.66, 10.96, 14.97], [2.74, 15.41, 16.55], [0.92, 12.86, 16.55], [2.75, 10.29, 16.55], [0.92, 18.0, 16.55], [2.78, 13.45, 16.55], [0.91, 10.91, 16.55], [2.7, 18.62, 16.55], [0.92, 16.1, 16.55], [5.48, 20.55, 18.13], [3.65, 17.99, 18.13], [0.01, 15.43, 18.13], [3.65, 12.86, 18.13], [0.04, 18.59, 18.13], [3.65, 16.05, 18.13], [5.44, 13.48, 18.13], [3.66, 10.96, 18.13], [2.77, 15.41, 19.73], [0.92, 12.86, 19.7], [2.74, 10.3, 19.71], [0.94, 18.0, 19.71], [2.78, 13.45, 19.7], [0.91, 10.91, 19.71], [2.73, 18.62, 19.72], [0.96, 16.1, 19.71], [0.0, 20.54, 21.29], [3.7, 18.0, 21.3], [0.08, 15.42, 21.28], [3.66, 12.85, 21.28], [0.08, 18.58, 21.3], [3.72, 16.05, 21.32], [5.45, 13.48, 21.26], [3.63, 10.94, 21.29], [2.85, 15.39, 22.92], [0.92, 12.83, 22.86], [2.69, 10.29, 22.92], [0.97, 18.04, 22.93], [2.76, 13.46, 22.83], [0.88, 10.91, 22.85], [2.76, 18.61, 22.89], [1.06, 16.12, 22.89], [5.44, 0.04, 24.39], [3.85, 18.09, 24.4], [0.12, 15.21, 24.24], [3.67, 12.79, 24.35], [0.1, 18.74, 24.4], [3.94, 16.12, 24.48], [5.38, 13.41, 24.34], [3.54, 10.98, 24.46], [4.44, 13.47, 49.91], [2.84, 12.06, 50.58], [4.03, 9.87, 49.59], [2.61, 7.84, 50.18], [1.3, 17.08, 48.78], [0.67, 14.62, 49.03], [1.71, 12.49, 48.53], [0.53, 10.47, 47.97], [2.04, 8.48, 47.96], [3.08, 17.06, 47.31], [4.5, 14.85, 46.96], [3.02, 12.74, 46.51], [4.52, 10.91, 46.16], [3.18, 8.95, 45.9], [1.75, 17.31, 45.35], [0.46, 15.38, 44.79], [1.73, 13.38, 44.58], [0.25, 11.56, 44.18], [1.77, 9.46, 43.76], [3.0, 17.63, 43.33], [4.48, 15.81, 42.94], [3.19, 13.81, 42.73], [4.49, 11.9, 42.16], [3.19, 9.97, 41.6], [4.47, 7.97, 41.39], [0.25, 16.42, 41.0], [1.77, 14.32, 40.57], [0.26, 12.22, 40.14], [1.74, 10.39, 39.76], [0.45, 8.4, 39.55], [4.49, 16.76, 38.98], [3.19, 14.83, 38.41], [4.47, 12.83, 38.21], [2.99, 11.01, 37.81], [4.51, 8.91, 37.39], [0.26, 17.08, 36.96], [1.74, 15.26, 36.57], [0.45, 13.26, 36.36], [1.75, 11.34, 35.79], [0.46, 9.42, 35.23], [4.47, 17.69, 35.02], [2.99, 15.87, 34.63], [4.51, 13.77, 34.2], [3.0, 11.67, 33.77], [4.48, 9.84, 33.39], [3.19, 7.85, 33.18], [1.75, 16.21, 32.6], [0.46, 14.28, 32.04], [1.73, 12.28, 31.83], [0.28, 10.45, 31.45], [1.77, 8.33, 31.0], [2.98, 16.4, 30.54], [4.61, 14.59, 30.04], [3.2, 12.66, 30.0], [4.46, 10.67, 29.42], [3.32, 8.66, 28.9], [1.61, 17.23, 28.83], [5.38, 15.68, 28.06], [1.16, 13.29, 28.41], [0.11, 11.13, 27.38], [1.57, 9.35, 27.54], [2.57, 17.91, 26.61], [3.6, 15.82, 26.33], [2.3, 13.94, 26.09], [1.7, 3.2, 49.91], [0.1, 1.79, 50.58], [1.29, 20.15, 49.59], [5.35, 18.11, 50.18], [4.04, 6.8, 48.78], [3.41, 4.35, 49.03], [4.44, 2.22, 48.53], [3.26, 0.2, 47.97], [4.78, 18.75, 47.96], [0.34, 6.79, 47.31], [1.76, 4.58, 46.96], [0.28, 2.47, 46.51], [1.78, 0.64, 46.16], [0.45, 19.22, 45.9], [4.49, 7.03, 45.35], [3.19, 5.11, 44.79], [4.47, 3.11, 44.58], [2.99, 1.29, 44.18], [4.51, 19.73, 43.76], [0.26, 7.36, 43.33], [1.74, 5.53, 42.94], [0.45, 3.54, 42.73], [1.75, 1.62, 42.16], [0.46, 20.25, 41.6], [1.73, 18.25, 41.39], [2.99, 6.15, 41.0], [4.51, 4.05, 40.57], [3.0, 1.94, 40.14], [4.47, 0.12, 39.76], [3.19, 18.67, 39.55], [1.75, 6.48, 38.98], [0.46, 4.56, 38.41], [1.73, 2.56, 38.21], [0.25, 0.74, 37.81], [1.77, 19.18, 37.39], [3.0, 6.81, 36.96], [4.47, 4.98, 36.57], [3.19, 2.99, 36.36], [4.49, 1.07, 35.79], [3.2, 19.7, 35.23], [1.73, 7.42, 35.02], [0.25, 5.6, 34.63], [1.77, 3.5, 34.2], [0.26, 1.39, 33.77], [1.74, 20.12, 33.39], [0.45, 18.12, 33.18], [4.49, 5.93, 32.6], [3.19, 4.01, 32.04], [4.47, 2.01, 31.83], [3.02, 0.17, 31.51], [4.4, 18.53, 31.09], [0.32, 6.21, 30.57], [1.94, 4.5, 30.03], [0.54, 2.53, 30.1], [1.73, 0.58, 29.55], [0.36, 19.22, 29.03], [4.81, 6.75, 28.42], [3.34, 4.88, 28.1], [4.73, 2.69, 27.85], [2.86, 0.85, 27.49], [4.03, 19.38, 27.62], [0.91, 7.27, 26.73], [2.14, 5.34, 26.02], [0.91, 2.17, 25.77]], "largest_force_eV_per_A": 0.059}, "notes_on_the_results": {"warnings": ["The joined cell has rearranged, moving an atom of Se in Cu₂CdGeSe₄ by 1.4 Å, and another search could end elsewhere.", "The crystals have begun to react or mix, and the values include that. These atoms have lost at least half of their shortest bonds to their own crystal, and are bonded to the other: 1 Se of Cu₂CdGeSe₄ (from Ge to N)."]}, "run_times": ["structure search with the learned potential PET-MAD and D3 (320 atoms): 1,744 s on 16 vCPUs (AMD EPYC).", "r²SCAN+rVV10 potentials and edges of a bulk crystal in our DFT code, 2 runs (8 atoms): 8 to 15 s each on 16 vCPUs (AMD EPYC, Intel Xeon).", "HSE06 band edges of a bulk crystal in our DFT code, 2 runs (8 atoms): 14 to 19 s each on 16 vCPUs (AMD EPYC, Intel Xeon).", "r²SCAN+rVV10 relaxation of a slab in our DFT code, 2 runs (320 atoms): 1,861 to 3,098 s each on 60 vCPUs (Intel Xeon).", "r²SCAN+rVV10 single point of a slab in our DFT code, 2 runs (320 atoms): 681 to 1,076 s each on 60 vCPUs (Intel Xeon).", "r²SCAN+rVV10 relaxation of a slab in our DFT code, 3 runs (128 to 192 atoms): 345 to 498 s each on 16 vCPUs (Intel Xeon).", "r²SCAN+rVV10 single point of a slab in our DFT code, 3 runs (128 to 192 atoms): 209 to 522 s each on 16 vCPUs (Intel Xeon)."]}